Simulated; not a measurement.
{"material": "F-43m BN(110) on P4₂/mnm GeO₂(110)", "family": "junctions of semiconductors and insulators", "design": {"substrate": "GeO2", "film": "BN F-43m", "fit": 1}, "method": "One abrupt interface between two stoichiometric slabs in vacuum, at 0 K, with the film strained to the substrate. Each crystal was relaxed beforehand in r²SCAN+rVV10 in VASP. The learned potential PET-MAD ranked its faces and endings, and with D3 chose the arrangement, and but for a ferromagnet set the film's thinning and inner displacements and each slab's far face, which DFT holds as they are. r²SCAN+rVV10 in our DFT code (PAW, 480 eV, dipole correction) relaxed up to 6 Å on each side of the interface, and the same atoms of each slab alone, for up to three pairs of endings. The values are those of the pair with the highest work of separation less what its two cuts cost in the potential. Band edges are those of the unstrained bulk crystals in HSE06, plus any spin–orbit shift from r²SCAN in VASP, lined up by the atoms' potentials in each slab's middle, and followed to the interface along any field there.", "check_against_measurements": {"summary": "The valence offsets were compared with published measurements on 103 pairs, whatever face was measured, and the conduction offsets on 40, many of them derived from measured gaps. They were 0.91 and 0.93 eV off (root mean square). Half of the valence offsets were within 0.38 eV, but 19 missed by over 1 eV, and the worst by 3.9 eV. Sorted afterwards, those with a face that is said to be made neutral by a partly filled plane, or with a warning of a field, did no better than predicting no change, and those with a gap of over 6 eV were about 1.2 eV off. The work and the dipole are unchecked. About a fifth of the library was added after this comparison: most of its magnets, ordered alloys and semimetals, every crystal of over 24 atoms, and those with Pr, Nd or a noble gas.", "properties": {"valence offset": {"bar": "missed, with a mean error in a change of 0.92 eV, against a bar of 0.35 and 1.76 for predicting no change", "least_change_taken_as_resolved": "0.95 eV"}, "conduction offset": {"bar": "missed, with a mean error in a change of 0.70 eV, against a bar of 0.35 and 1.42 for predicting no change", "least_change_taken_as_resolved": "0.95 eV"}}}, "known_limit": "Our DFT code often warns that a k-mesh, which is shifted off Γ, lacks the crystal's symmetry. For 107 bulk crystals with that warning, the HSE06 gaps were within 0.1 eV of VASP's. Its effect on the slabs is untested.", "warnings": ["Nothing tests whether the two crystals would react, or whether this interface could be grown. Other faces, endings or oxygen contents can give very different values."], "caution": "Some of these results are doubtful; see the notes after them.", "substrate": {"formula": "GeO2", "space_group": "P4_2/mnm", "lattice_lengths_A": [4.4, 4.4, 2.875], "face": "(110)", "cells_in_the_ending": 1, "outer_planes_before_relaxing": "O, Ge₂O₂ at 1.2 Å, O at 2.4 Å", "hse06_gap_eV": 3.75, "spin_orbit_coupling_included": true, "bare_ionisation_energy_eV": 9.32, "bare_electron_affinity_eV": 5.57}, "film": {"formula": "BN", "space_group": "F-43m", "lattice_lengths_A": [3.611, 3.611, 3.611], "face": "(110)", "cells_in_the_ending": 1, "outer_planes_before_relaxing": "BN, BN at 1.3 Å, BN at 2.6 Å", "hse06_gap_eV": 5.79, "spin_orbit_coupling_included": false, "bare_ionisation_energy_eV": 7.9, "bare_electron_affinity_eV": 2.11}, "fit": "6 cells of BN(110) on 3 of GeO₂(110), with [1-1-1] along [1-10], in 53.7 Å² and 240 atoms; the film is strained by −0.5% and −2.5% in the plane and +0.5% along its normal", "values": {"valence_offset_eV": 2.35, "conduction_offset_eV": 4.39, "work_of_separation_J_per_m2": 0.2, "shortest_distance_across_A": 1.47, "interface_dipole_eV": 0.94, "alignment": "staggered (type II), with the lower conduction edge in GeO₂ and the higher valence edge in BN"}, "standard_errors": {}, "definitions": {"valence_offset_eV": "The film's valence edge less the substrate's.", "conduction_offset_eV": "The film's conduction edge less the substrate's.", "work_of_separation_J_per_m2": "The energy to part the interface into two relaxed slabs, with the film still strained.", "shortest_distance_across_A": "The shortest distance between an atom of the substrate and one of the film.", "interface_dipole_eV": "How far joining raises the film's levels against the substrate's, from where a common vacuum level puts them."}, "search": ["the learned potential PET-MAD, with D3's dispersion, relaxed 32 placings, and has a work of separation of 0.44 J/m² for this one", "GeO₂ ends, before relaxing and in one cell of its face, in O, Ge₂O₂ at 1.2 Å, O at 2.4 Å", "BN ends, before relaxing and in one cell of its face, in BN, BN at 1.3 Å, BN at 2.6 Å"], "other_endings": [], "bonding": "shortest distance across 1.47 Å (B–O, the film's atom first); contacts within 1.17 times their covalent radii and 0.7 Å of both atoms' shortest: B–O 1.9 per nm² at 1.47 Å", "structure": {"cell_A": [[0.0, 6.222, 0.0], [-8.626, 0.0, 0.0], [0.0, 0.0, 46.08]], "symbols": "O Ge Ge O O O O Ge Ge O O O O Ge Ge O O O O Ge Ge O O O O Ge Ge O O O O Ge Ge O O O O Ge Ge O O O O Ge Ge O O O O Ge Ge O O O O Ge Ge O O O O Ge Ge O O O O Ge Ge O O O O Ge Ge O O O O Ge Ge O O O O Ge Ge O O O O Ge Ge O O O O Ge Ge O O O O Ge Ge O O O B N B N B N B N B N B N B N B N B N B N B N B N B N B N B N B N B N B N B N B N B N B N B N B N B N B N B N B N B N B N B N B N B N B N B N B N B N B N B N B N B N B N B N B N B N B N B N B N B N B N B N B N B N B N B N B N B N B N B N B N B N B N B N B N B N B N", "substrate_atoms": 108, "positions_from_the_learned_potential_A": [[-5.75, 0.0, 6.53], [-5.75, 3.11, 7.92], [-4.32, 6.22, 7.61], [-4.31, 1.96, 7.63], [-4.31, 4.26, 7.62], [-5.75, 6.22, 8.97], [-5.75, 3.11, 9.72], [-5.75, 6.22, 10.85], [-4.31, 3.11, 10.96], [-4.31, 5.0, 10.91], [-4.31, 1.22, 10.9], [-5.75, 3.11, 12.11], [-5.75, 0.0, 12.8], [-5.75, 3.11, 14.01], [-4.31, 0.0, 14.01], [-4.31, 1.9, 14.01], [-4.31, 4.32, 14.01], [-5.75, 0.0, 15.22], [-5.75, 3.11, 15.91], [-5.75, 0.0, 17.12], [-4.31, 3.11, 17.12], [-4.31, 5.01, 17.12], [-4.31, 1.21, 17.12], [-5.75, 3.11, 18.33], [-5.75, 0.0, 19.03], [-5.75, 3.11, 20.24], [-4.31, 0.0, 20.18], [-4.3, 1.89, 20.27], [-4.31, 4.33, 20.27], [-5.74, 0.0, 21.45], [-5.76, 3.11, 22.14], [-5.76, 6.21, 23.25], [-4.36, 3.13, 23.45], [-4.31, 5.07, 23.53], [-4.3, 1.17, 23.55], [-5.75, 3.13, 24.58], [-2.88, 0.0, 6.53], [-2.88, 3.11, 7.92], [-1.44, 6.22, 7.61], [-1.44, 1.96, 7.63], [-1.44, 4.26, 7.62], [-2.87, 6.22, 8.97], [-2.88, 3.11, 9.72], [-2.88, 6.22, 10.85], [-1.44, 3.11, 10.96], [-1.44, 5.0, 10.91], [-1.44, 1.22, 10.9], [-2.88, 3.11, 12.11], [-2.88, 0.0, 12.8], [-2.88, 3.11, 14.01], [-1.44, 0.0, 14.01], [-1.44, 1.9, 14.01], [-1.44, 4.32, 14.01], [-2.88, 0.0, 15.22], [-2.88, 3.11, 15.91], [-2.88, 0.0, 17.12], [-1.44, 3.11, 17.12], [-1.44, 5.01, 17.12], [-1.44, 1.21, 17.12], [-2.88, 3.11, 18.33], [-2.88, 0.0, 19.03], [-2.88, 3.11, 20.23], [-1.44, 6.22, 20.17], [-1.45, 1.89, 20.26], [-1.45, 4.33, 20.25], [-2.88, 6.22, 21.43], [-2.88, 3.1, 22.24], [-2.87, 0.0, 23.22], [-1.38, 3.11, 23.4], [-1.44, 5.05, 23.49], [-1.46, 1.15, 23.5], [-2.84, 3.21, 24.66], [-0.0, 0.0, 6.53], [-0.0, 3.11, 7.92], [-7.19, 6.22, 7.61], [-7.19, 1.96, 7.63], [-7.19, 4.26, 7.62], [-8.63, 6.22, 8.97], [-0.0, 3.11, 9.72], [-0.0, 6.22, 10.85], [-7.19, 3.11, 10.96], [-7.19, 5.0, 10.91], [-7.19, 1.22, 10.9], [0.0, 3.11, 12.11], [0.0, 0.0, 12.8], [0.0, 3.11, 14.01], [-7.19, 0.0, 14.01], [-7.19, 1.9, 14.01], [-7.19, 4.32, 14.01], [0.0, 0.0, 15.22], [0.0, 3.11, 15.91], [0.0, 0.0, 17.12], [-7.19, 3.11, 17.12], [-7.19, 5.01, 17.12], [-7.19, 1.21, 17.12], [0.0, 3.11, 18.33], [0.0, 0.0, 19.03], [-8.62, 3.11, 20.23], [-7.19, 6.22, 20.18], [-7.18, 1.88, 20.24], [-7.18, 4.34, 20.24], [-0.0, 0.0, 21.42], [-8.61, 3.12, 22.1], [-0.01, 6.21, 23.22], [-7.19, 3.1, 23.49], [-7.21, 5.05, 23.52], [-7.18, 1.15, 23.49], [-0.02, 3.02, 24.52], [-8.39, 5.39, 39.32], [-1.02, 6.05, 39.55], [-1.77, 5.5, 38.29], [-1.76, 3.95, 38.27], [-2.49, 3.42, 36.95], [-1.05, 6.02, 36.97], [-1.77, 5.5, 35.69], [-1.77, 3.94, 35.69], [-8.24, 5.5, 34.41], [-1.05, 6.02, 34.41], [-1.77, 5.5, 33.13], [-1.77, 3.94, 33.13], [-2.48, 3.42, 31.84], [-1.05, 6.02, 31.84], [-1.77, 5.5, 30.56], [-1.77, 3.94, 30.56], [-2.47, 3.43, 29.25], [-1.05, 6.03, 29.3], [-1.79, 5.43, 27.95], [-1.73, 3.99, 28.09], [-3.02, 3.03, 26.06], [-1.02, 6.03, 26.69], [-4.08, 5.39, 39.32], [-5.33, 6.05, 39.55], [-6.08, 5.5, 38.29], [-6.07, 3.95, 38.27], [-6.8, 3.42, 36.95], [-5.37, 6.02, 36.97], [-6.08, 5.5, 35.69], [-6.08, 3.94, 35.69], [-3.92, 5.5, 34.41], [-5.36, 6.02, 34.41], [-6.08, 5.5, 33.13], [-6.08, 3.94, 33.13], [-6.8, 3.42, 31.84], [-5.36, 6.02, 31.84], [-6.08, 5.5, 30.56], [-6.08, 3.94, 30.56], [-6.8, 3.42, 29.31], [-5.37, 6.02, 29.28], [-6.09, 5.49, 27.97], [-6.06, 3.95, 27.99], [-6.94, 3.31, 26.95], [-5.34, 6.05, 26.68], [-1.2, 1.24, 39.32], [-2.46, 1.9, 39.55], [-3.21, 1.35, 38.29], [-3.2, 6.03, 38.27], [-3.92, 5.5, 36.95], [-2.49, 1.87, 36.97], [-3.2, 1.35, 35.69], [-3.21, 6.02, 35.69], [-1.05, 1.35, 34.41], [-2.49, 1.87, 34.41], [-3.2, 1.35, 33.13], [-3.21, 6.02, 33.13], [-3.92, 5.5, 31.84], [-2.49, 1.87, 31.84], [-3.2, 1.35, 30.56], [-3.21, 6.02, 30.56], [-3.93, 5.49, 29.29], [-2.5, 1.86, 29.27], [-3.21, 1.34, 27.94], [-3.22, 6.0, 27.96], [-4.09, 5.36, 26.9], [-2.54, 1.8, 26.64], [-5.51, 1.24, 39.32], [-6.77, 1.9, 39.55], [-7.52, 1.35, 38.29], [-7.51, 6.03, 38.27], [-8.24, 5.5, 36.95], [-6.8, 1.87, 36.97], [-7.52, 1.35, 35.69], [-7.52, 6.02, 35.69], [-5.36, 1.35, 34.41], [-6.8, 1.87, 34.41], [-7.52, 1.35, 33.13], [-7.52, 6.02, 33.13], [-8.24, 5.5, 31.84], [-6.8, 1.87, 31.84], [-7.52, 1.35, 30.56], [-7.52, 6.02, 30.56], [-8.25, 5.48, 29.31], [-6.82, 1.87, 29.29], [-7.55, 1.35, 27.97], [-7.51, 6.03, 28.0], [-8.39, 5.38, 26.97], [-6.79, 1.88, 26.75], [-2.64, 3.32, 39.32], [-3.9, 3.98, 39.55], [-4.65, 3.42, 38.29], [-4.63, 1.88, 38.27], [-5.36, 1.35, 36.95], [-3.93, 3.94, 36.97], [-4.64, 3.42, 35.69], [-4.64, 1.87, 35.69], [-2.48, 3.42, 34.41], [-3.93, 3.94, 34.41], [-4.64, 3.42, 33.13], [-4.64, 1.87, 33.13], [-5.36, 1.35, 31.84], [-3.93, 3.94, 31.84], [-4.64, 3.42, 30.56], [-4.64, 1.87, 30.56], [-5.37, 1.35, 29.3], [-3.93, 3.94, 29.29], [-4.62, 3.42, 27.97], [-4.64, 1.87, 27.98], [-5.54, 1.24, 26.95], [-3.95, 3.93, 26.69], [-6.95, 3.32, 39.32], [-8.21, 3.98, 39.55], [-0.33, 3.42, 38.29], [-0.32, 1.88, 38.27], [-1.05, 1.35, 36.95], [-8.24, 3.94, 36.97], [-0.33, 3.42, 35.69], [-0.33, 1.87, 35.69], [-6.8, 3.42, 34.41], [-8.24, 3.94, 34.41], [-0.33, 3.42, 33.13], [-0.33, 1.87, 33.13], [-1.05, 1.35, 31.84], [-8.24, 3.94, 31.84], [-0.33, 3.42, 30.56], [-0.33, 1.87, 30.56], [-1.06, 1.35, 29.29], [-8.22, 3.94, 29.32], [-0.4, 3.42, 27.94], [-0.37, 1.87, 27.96], [-1.24, 1.21, 26.89], [-8.19, 3.99, 26.79]], "relaxed_positions_A": [[-5.75, 0.0, 6.53], [-5.75, 3.11, 7.92], [-4.32, 6.22, 7.61], [-4.31, 1.96, 7.63], [-4.31, 4.26, 7.62], [-5.75, 6.22, 8.97], [-5.75, 3.11, 9.72], [-5.75, 6.22, 10.85], [-4.31, 3.11, 10.96], [-4.31, 5.0, 10.91], [-4.31, 1.22, 10.9], [-5.75, 3.11, 12.11], [-5.75, 0.0, 12.8], [-5.75, 3.11, 14.01], [-4.31, 0.0, 14.01], [-4.31, 1.9, 14.01], [-4.31, 4.32, 14.01], [-5.75, 0.0, 15.22], [-5.75, 3.11, 15.91], [-5.75, 0.0, 17.12], [-4.31, 3.11, 17.12], [-4.31, 5.01, 17.12], [-4.31, 1.21, 17.12], [-5.75, 3.11, 18.33], [-5.75, 0.0, 19.03], [-5.76, 3.11, 20.27], [-4.32, 0.0, 20.2], [-4.31, 1.9, 20.25], [-4.31, 4.33, 20.25], [-5.74, -0.0, 21.45], [-5.75, 3.11, 22.14], [-5.75, 6.22, 23.29], [-4.36, 3.13, 23.46], [-4.3, 5.06, 23.49], [-4.3, 1.18, 23.53], [-5.75, 3.14, 24.58], [-2.88, 0.0, 6.53], [-2.88, 3.11, 7.92], [-1.44, 6.22, 7.61], [-1.44, 1.96, 7.63], [-1.44, 4.26, 7.62], [-2.87, 6.22, 8.97], [-2.88, 3.11, 9.72], [-2.88, 6.22, 10.85], [-1.44, 3.11, 10.96], [-1.44, 5.0, 10.91], [-1.44, 1.22, 10.9], [-2.88, 3.11, 12.11], [-2.88, 0.0, 12.8], [-2.88, 3.11, 14.01], [-1.44, 0.0, 14.01], [-1.44, 1.9, 14.01], [-1.44, 4.32, 14.01], [-2.88, 0.0, 15.22], [-2.88, 3.11, 15.91], [-2.88, 0.0, 17.12], [-1.44, 3.11, 17.12], [-1.44, 5.01, 17.12], [-1.44, 1.21, 17.12], [-2.88, 3.11, 18.33], [-2.88, 0.0, 19.03], [-2.88, 3.11, 20.27], [-1.44, 6.22, 20.19], [-1.45, 1.9, 20.25], [-1.45, 4.33, 20.25], [-2.88, 6.23, 21.43], [-2.89, 3.11, 22.21], [-2.87, 0.01, 23.23], [-1.4, 3.11, 23.41], [-1.44, 5.04, 23.44], [-1.46, 1.16, 23.47], [-2.84, 3.2, 24.64], [-0.0, 0.0, 6.53], [-0.0, 3.11, 7.92], [-7.19, 6.22, 7.61], [-7.19, 1.96, 7.63], [-7.19, 4.26, 7.62], [-8.63, 6.22, 8.97], [-0.0, 3.11, 9.72], [-0.0, 6.22, 10.85], [-7.19, 3.11, 10.96], [-7.19, 5.0, 10.91], [-7.19, 1.22, 10.9], [0.0, 3.11, 12.11], [0.0, 0.0, 12.8], [0.0, 3.11, 14.01], [-7.19, 0.0, 14.01], [-7.19, 1.9, 14.01], [-7.19, 4.32, 14.01], [0.0, 0.0, 15.22], [0.0, 3.11, 15.91], [0.0, 0.0, 17.12], [-7.19, 3.11, 17.12], [-7.19, 5.01, 17.12], [-7.19, 1.21, 17.12], [0.0, 3.11, 18.33], [0.0, 0.0, 19.03], [-8.63, 3.11, 20.26], [-7.18, 6.22, 20.21], [-7.19, 1.89, 20.22], [-7.19, 4.34, 20.22], [-0.0, 0.0, 21.43], [-8.62, 3.12, 22.11], [-0.0, 6.22, 23.25], [-7.19, 3.09, 23.51], [-7.2, 5.05, 23.51], [-7.18, 1.15, 23.47], [-0.04, 3.01, 24.51], [-8.38, 5.38, 39.31], [-1.01, 6.04, 39.54], [-1.76, 5.49, 38.28], [-1.74, 3.95, 38.26], [-2.47, 3.42, 36.94], [-1.04, 6.01, 36.96], [-1.75, 5.49, 35.68], [-1.76, 3.94, 35.68], [-8.22, 5.49, 34.4], [-1.04, 6.01, 34.4], [-1.75, 5.49, 33.12], [-1.76, 3.94, 33.12], [-2.47, 3.42, 31.84], [-1.04, 6.01, 31.84], [-1.75, 5.49, 30.55], [-1.76, 3.94, 30.55], [-2.45, 3.43, 29.24], [-1.04, 6.02, 29.28], [-1.77, 5.44, 27.94], [-1.72, 3.97, 28.05], [-2.99, 3.03, 26.09], [-0.99, 6.03, 26.65], [-4.06, 5.38, 39.31], [-5.32, 6.04, 39.54], [-6.07, 5.49, 38.28], [-6.06, 3.95, 38.26], [-6.79, 3.42, 36.94], [-5.35, 6.01, 36.96], [-6.06, 5.49, 35.68], [-6.07, 3.94, 35.68], [-3.91, 5.49, 34.4], [-5.35, 6.01, 34.4], [-6.06, 5.49, 33.12], [-6.07, 3.94, 33.12], [-6.78, 3.42, 31.84], [-5.35, 6.01, 31.84], [-6.06, 5.49, 30.55], [-6.07, 3.94, 30.55], [-6.79, 3.42, 29.3], [-5.35, 6.01, 29.27], [-6.08, 5.48, 27.96], [-6.04, 3.95, 27.98], [-6.92, 3.31, 26.94], [-5.33, 6.05, 26.64], [-1.19, 1.24, 39.31], [-2.44, 1.89, 39.54], [-3.19, 1.34, 38.28], [-3.18, 6.02, 38.26], [-3.91, 5.49, 36.94], [-2.48, 1.86, 36.96], [-3.19, 1.34, 35.68], [-3.19, 6.01, 35.68], [-1.03, 1.34, 34.4], [-2.47, 1.86, 34.4], [-3.19, 1.34, 33.12], [-3.19, 6.01, 33.12], [-3.91, 5.49, 31.84], [-2.47, 1.86, 31.84], [-3.19, 1.34, 30.55], [-3.19, 6.01, 30.55], [-3.91, 5.48, 29.28], [-2.48, 1.86, 29.26], [-3.2, 1.34, 27.95], [-3.2, 5.99, 27.95], [-4.07, 5.37, 26.88], [-2.51, 1.79, 26.62], [-5.5, 1.24, 39.31], [-6.76, 1.89, 39.54], [-7.51, 1.34, 38.28], [-7.5, 6.02, 38.26], [-8.22, 5.49, 36.94], [-6.79, 1.86, 36.96], [-7.5, 1.34, 35.68], [-7.51, 6.01, 35.68], [-5.35, 1.34, 34.4], [-6.79, 1.86, 34.4], [-7.5, 1.34, 33.12], [-7.51, 6.01, 33.12], [-8.22, 5.49, 31.84], [-6.79, 1.86, 31.84], [-7.5, 1.34, 30.55], [-7.51, 6.01, 30.55], [-8.23, 5.48, 29.3], [-6.79, 1.86, 29.28], [-7.53, 1.34, 27.95], [-7.5, 6.02, 27.98], [-8.36, 5.38, 26.95], [-6.78, 1.88, 26.73], [-2.63, 3.31, 39.31], [-3.88, 3.97, 39.54], [-4.63, 3.42, 38.28], [-4.62, 1.87, 38.26], [-5.35, 1.34, 36.94], [-3.91, 3.94, 36.96], [-4.63, 3.42, 35.68], [-4.63, 1.86, 35.68], [-2.47, 3.42, 34.4], [-3.91, 3.94, 34.4], [-4.63, 3.42, 33.12], [-4.63, 1.86, 33.12], [-5.35, 1.34, 31.84], [-3.91, 3.94, 31.84], [-4.63, 3.42, 30.55], [-4.63, 1.86, 30.55], [-5.36, 1.34, 29.29], [-3.91, 3.93, 29.27], [-4.61, 3.41, 27.97], [-4.62, 1.87, 27.97], [-5.51, 1.25, 26.93], [-3.93, 3.93, 26.67], [-6.94, 3.31, 39.31], [-8.2, 3.97, 39.54], [-0.32, 3.42, 38.28], [-0.31, 1.87, 38.26], [-1.04, 1.34, 36.94], [-8.23, 3.94, 36.96], [-0.31, 3.42, 35.68], [-0.32, 1.86, 35.68], [-6.78, 3.42, 34.4], [-8.23, 3.94, 34.4], [-0.31, 3.42, 33.12], [-0.32, 1.86, 33.12], [-1.03, 1.34, 31.84], [-8.23, 3.94, 31.84], [-0.31, 3.42, 30.55], [-0.32, 1.86, 30.55], [-1.05, 1.34, 29.28], [-8.22, 3.93, 29.29], [-0.38, 3.41, 27.93], [-0.34, 1.86, 27.94], [-1.2, 1.22, 26.87], [-8.17, 3.98, 26.76]], "largest_force_eV_per_A": 0.194}, "notes_on_the_results": {"warnings": ["The slab of GeO₂ carries a field, by which its levels are put 0.13 eV lower at the interface than in its middle. The values are less sure for that.", "The joined cell has next to no gap in r²SCAN, so the offsets depend on how the states there are filled."]}, "run_times": ["structure search with the learned potential PET-MAD and D3 (240 atoms): 954 s on 16 vCPUs (AMD EPYC).", "r²SCAN+rVV10 potentials and edges of a bulk crystal in our DFT code, 2 runs (2 to 6 atoms): 4 to 5 s each on 16 vCPUs (AMD EPYC).", "HSE06 band edges of a bulk crystal in our DFT code, 2 runs (2 to 6 atoms): 5 to 6 s each on 16 vCPUs (AMD EPYC).", "r²SCAN+rVV10 relaxation of a slab in our DFT code, 3 runs (108 to 240 atoms): 141 to 1,277 s each on 16 vCPUs (AMD EPYC, Intel Xeon).", "r²SCAN+rVV10 single point of a slab in our DFT code, 3 runs (108 to 240 atoms): 45 to 299 s each on 16 vCPUs (AMD EPYC)."]}